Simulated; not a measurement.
{"material": "P6₃/m Si₃N₄(0001) on R-3m NiBr₂(0001)", "family": "junctions of semiconductors and insulators", "design": {"substrate": "NiBr2", "film": "Si3N4", "fit": 1}, "method": "One abrupt interface between two stoichiometric slabs in vacuum, at 0 K, with the film strained to the substrate. Indices are on the axes of each space group's standard setting. Each crystal was relaxed beforehand in r²SCAN+rVV10 in VASP. The learned potential PET-MAD ranked its faces and endings, and with D3 chose the arrangement, and but for magnetic metals and some other magnets set the film's thinning and inner displacements and each slab's far face, which DFT holds as they are. r²SCAN+rVV10 in our DFT code (PAW, 480 eV, dipole correction) relaxed up to 6 Å on each side of the interface, and the same atoms of each slab alone, for up to three pairs of endings. The values are those of the pair with the highest work of separation less the cost of its two cuts, which is the potential's less what the bare slabs gain in DFT. Band edges are those of the unstrained bulk crystals in HSE06, plus any spin–orbit shift from r²SCAN in VASP, lined up by the atoms' potentials in each slab's middle, and followed to the interface along any field there.", "check_against_measurements": {"summary": "The valence offsets were compared with published measurements on 103 pairs, whatever face was measured, and the conduction offsets on 40, many of them derived from measured gaps. They were 0.91 and 0.93 eV off (root mean square). Half of the valence offsets were within 0.38 eV, but 19 missed by over 1 eV, and the worst by 3.9 eV. Sorted afterwards, those with a face that is said to be made neutral by a partly filled plane, or with a warning of a field, did no better than predicting no change, and those with a gap of over 6 eV were about 1.2 eV off. The work and the dipole are unchecked. About a fifth of the library was added after this comparison: most of its magnets, ordered alloys and semimetals, every crystal of over 24 atoms, and those with Pr, Nd or a noble gas.", "properties": {"valence offset": {"bar": "missed, with a mean error in a change of 0.92 eV, against a bar of 0.35 and 1.76 for predicting no change", "least_change_taken_as_resolved": "0.95 eV"}, "conduction offset": {"bar": "missed, with a mean error in a change of 0.70 eV, against a bar of 0.35 and 1.42 for predicting no change", "least_change_taken_as_resolved": "0.95 eV"}}}, "known_limit": "Our DFT code often warns that a k-mesh, which is shifted off Γ, lacks the crystal's symmetry. For 107 bulk crystals with that warning, the HSE06 gaps were within 0.1 eV of VASP's. Its effect on the slabs is untested.", "warnings": ["HSE06 can miss a magnet's gap by over 1 eV. It makes those of iron(III)'s and chromium(III)'s oxides too wide, and those of manganese(II)'s compounds too narrow.", "Nothing tests how far the two crystals would react in time, or whether this interface could be grown. Other faces, endings or oxygen contents can give very different values."], "substrate": {"formula": "NiBr2", "space_group": "R-3m", "lattice_lengths_A": [3.643, 3.643, 18.213], "face": "(0001)", "cells_in_the_ending": 1, "outer_planes_before_relaxing": "Br, Ni at 1.4 Å, Br at 2.8 Å", "on_the_relaxed_bare_face": "each element's outermost atom lies at a depth of 0.0 Å for Br and 1.4 Å for Ni", "hse06_gap_eV": 3.28, "r2scan_rvv10_gap_without_spin_orbit_coupling_eV": 1.82, "spin_orbit_coupling_included": true, "bare_ionisation_energy_eV": 7.15, "bare_electron_affinity_eV": 3.87}, "film": {"formula": "Si3N4", "space_group": "P6_3/m", "lattice_lengths_A": [7.597, 7.597, 2.903], "face": "(0001)", "cells_in_the_ending": 1, "outer_planes_before_relaxing": "Si₃N₄, Si₃N₄ at 1.5 Å, Si₃N₄ at 2.9 Å", "on_the_relaxed_bare_face": "each element's outermost atom lies at a depth of 0.0 Å for N and 0.5 Å for Si", "note": "The lattice lengths are the unstrained crystal's, and the bare levels the strained film's.", "hse06_gap_eV": 5.79, "r2scan_rvv10_gap_without_spin_orbit_coupling_eV": 4.97, "spin_orbit_coupling_included": false, "bare_ionisation_energy_eV": 6.59, "bare_electron_affinity_eV": 0.8}, "fit": "1 cell of Si₃N₄(0001) on 4 of NiBr₂(0001), with [2-1-10] along [11-20], in 46.0 Å² and 127 atoms; the film is strained by −4.1% and −4.1% in the plane and +2.3% along its normal", "values": {"valence_offset_eV": 1.1, "conduction_offset_eV": 3.61, "work_of_separation_J_per_m2": 0.31, "shortest_distance_across_A": 3.27, "interface_dipole_eV": 0.54, "alignment": "staggered (type II), with the lower conduction edge in NiBr₂ and the higher valence edge in Si₃N₄"}, "standard_errors": {}, "definitions": {"valence_offset_eV": "The film's valence edge less the substrate's.", "conduction_offset_eV": "The film's conduction edge less the substrate's.", "work_of_separation_J_per_m2": "The energy to part the interface into two relaxed slabs, with the film still strained.", "shortest_distance_across_A": "The shortest distance between an atom of the substrate and one of the film.", "interface_dipole_eV": "How far joining raises the film's levels against the substrate's, from where a common vacuum level puts them."}, "search": ["the learned potential PET-MAD, with D3's dispersion, relaxed 32 placings, and has a work of separation of 0.30 J/m² for this one", "NiBr₂ ends, before relaxing and in one cell of its face, in Br, Ni at 1.4 Å, Br at 2.8 Å", "Si₃N₄ ends, before relaxing and in one cell of its face, in Si₃N₄, Si₃N₄ at 1.5 Å, Si₃N₄ at 2.9 Å", "the potential has no spin, and was given Mg in place of Ni", "in the search, magnetic NiBr₂ kept its bulk's structure throughout"], "other_endings": [], "bonding": "shortest distance across 3.27 Å (Si–Br, the film's atom first); contacts within 1.17 times their covalent radii and 0.7 Å of both atoms' shortest: none", "magnetism": ["bulk NiBr₂ is antiferromagnetic, with 1.5 µB on Ni, which came lowest from 4 collinear starts in VASP's r²SCAN before it was relaxed, by 5 meV for each magnetic atom; longer and non-collinear orders weren't tried, and the real crystal's may differ", "in our DFT code's spheres, which differ from VASP's, its magnetic atoms nearest the interface have 1.5 µB on Ni, against 1.5 µB on Ni at the bare face; inside the slab they have 1.5 µB on Ni", "NiBr₂'s cells are counted as magnetic ones, and its slab's moments needn't cancel", "NiBr₂'s spin–orbit shifts are for one arbitrary direction of its spins", "with spins started as in the bulk, the joined cell has 8.0 µB, and its parts 8.0"], "moments_of_the_structures_atoms_bohr_magnetons": [0.17, 1.54, 0.17, -0.17, -1.53, -0.17, 0.17, 1.53, 0.17, 0.17, 1.54, 0.17, -0.17, -1.53, -0.17, 0.17, 1.53, 0.19, 0.17, 1.54, 0.17, -0.17, -1.53, -0.17, 0.17, 1.53, 0.17, 0.17, 1.54, 0.17, -0.17, -1.53, -0.17, 0.17, 1.53, 0.17, -0.0, -0.0, 0.0, -0.0, -0.0, 0.0, -0.0, -0.0, 0.0, 0.0, -0.0, 0.0, -0.0, 0.0, 0.0, 0.0, 0.0, -0.0, 0.0, 0.0, 0.0, 0.0, -0.0, 0.0, 0.0, 0.0, 0.0, 0.0, 0.0, 0.0, 0.0, -0.0, 0.0, 0.0, 0.0, -0.0, 0.0, 0.0, -0.0, 0.0, 0.0, 0.0, 0.0, 0.0, 0.0, 0.0, 0.0, 0.0, 0.0, 0.0, 0.0, 0.0, 0.0, 0.0, 0.0, 0.0, -0.0, -0.0, -0.0, 0.0, 0.0, 0.0, 0.0, 0.0, 0.0, 0.0, 0.0, 0.0, 0.0, 0.0, -0.0, -0.0, -0.0, 0.0, 0.0, 0.0, 0.0, 0.0, 0.0, 0.0, 0.0, 0.0, 0.0, 0.0, -0.0, -0.0, -0.0, 0.0, 0.01, 0.01, 0.01], "structure": {"cell_A": [[7.286, 0.0, 0.0], [-3.643, 6.31, 0.0], [0.0, 0.0, 50.4]], "symbols": "Br Ni Br Br Ni Br Br Ni Br Br Ni Br Br Ni Br Br Ni Br Br Ni Br Br Ni Br Br Ni Br Br Ni Br Br Ni Br Br Ni Br Si Si Si N N N N Si Si Si N N N N Si Si Si N N N N Si Si Si N N N N Si Si Si N N N N Si Si Si N N N N Si Si Si N N N N Si Si Si N N N N Si Si Si N N N N Si Si Si N N N N Si Si Si N N N N Si Si Si N N N N Si Si Si N N N N", "substrate_atoms": 36, "positions_from_the_learned_potential_A": [[0.0, 0.0, 7.11], [1.82, 1.05, 8.53], [0.0, 2.1, 9.95], [1.82, 1.05, 13.18], [0.0, 2.1, 14.6], [0.0, 0.0, 16.02], [0.0, 2.1, 19.25], [0.0, 0.0, 20.67], [1.82, 1.05, 22.09], [-1.82, 3.15, 7.11], [0.0, 4.21, 8.53], [-1.82, 5.26, 9.95], [0.0, 4.21, 13.18], [-1.82, 5.26, 14.6], [-1.82, 3.15, 16.02], [-1.82, 5.26, 19.25], [-1.82, 3.15, 20.67], [-0.0, 4.21, 22.09], [3.64, 0.0, 7.11], [5.46, 1.05, 8.53], [3.64, 2.1, 9.95], [5.46, 1.05, 13.18], [3.64, 2.1, 14.6], [3.64, 0.0, 16.02], [3.64, 2.1, 19.25], [3.64, -0.0, 20.67], [5.46, 1.05, 22.09], [1.82, 3.15, 7.11], [3.64, 4.21, 8.53], [1.82, 5.26, 9.95], [3.64, 4.21, 13.18], [1.82, 5.26, 14.6], [1.82, 3.15, 16.02], [1.82, 5.26, 19.25], [1.82, 3.15, 20.67], [3.64, 4.21, 22.09], [5.81, 0.89, 42.77], [1.4, 0.92, 42.77], [3.63, 4.73, 42.77], [-0.03, 0.07, 43.29], [4.41, 0.16, 43.03], [1.47, 2.49, 43.03], [4.96, 3.88, 43.03], [1.34, 3.29, 41.56], [-1.56, 3.59, 41.56], [0.14, 5.95, 41.56], [-0.02, 4.28, 41.49], [2.62, 4.44, 41.46], [6.07, 1.91, 41.46], [2.15, 0.18, 41.46], [5.91, 1.09, 39.95], [1.52, 0.73, 39.95], [3.41, 4.71, 39.95], [-0.03, 0.07, 39.93], [4.5, 0.16, 40.02], [1.42, 2.42, 40.02], [4.92, 3.96, 40.03], [1.3, 3.24, 38.52], [-1.58, 3.65, 38.52], [0.21, 5.94, 38.52], [-0.02, 4.28, 38.52], [2.65, 4.27, 38.5], [5.91, 1.97, 38.5], [2.29, 0.29, 38.5], [5.94, 1.11, 37.03], [1.53, 0.7, 37.03], [3.38, 4.72, 37.03], [-0.03, 0.07, 37.03], [4.58, 0.11, 37.03], [1.34, 2.38, 37.03], [4.93, 4.05, 37.03], [1.3, 3.24, 35.54], [-1.58, 3.65, 35.54], [0.21, 5.94, 35.54], [-0.02, 4.28, 35.54], [2.66, 4.25, 35.54], [5.89, 1.97, 35.54], [2.3, 0.3, 35.54], [5.94, 1.11, 34.06], [1.53, 0.7, 34.06], [3.38, 4.72, 34.06], [-0.03, 0.07, 34.06], [4.58, 0.11, 34.06], [1.34, 2.38, 34.06], [4.93, 4.05, 34.06], [1.3, 3.24, 32.57], [-1.58, 3.65, 32.57], [0.21, 5.94, 32.57], [-0.02, 4.28, 32.57], [2.66, 4.25, 32.57], [5.89, 1.97, 32.57], [2.3, 0.3, 32.57], [5.94, 1.11, 31.09], [1.53, 0.7, 31.09], [3.38, 4.72, 31.09], [-0.03, 0.07, 31.09], [4.58, 0.11, 31.09], [1.34, 2.38, 31.09], [4.93, 4.05, 31.09], [1.3, 3.25, 29.6], [-1.58, 3.65, 29.6], [0.2, 5.95, 29.6], [-0.02, 4.28, 29.59], [2.65, 4.27, 29.62], [5.91, 1.97, 29.62], [2.29, 0.29, 29.61], [5.91, 1.09, 28.16], [1.52, 0.73, 28.16], [3.41, 4.71, 28.16], [-0.03, 0.07, 28.19], [4.5, 0.16, 28.09], [1.42, 2.42, 28.09], [4.92, 3.96, 28.09], [1.34, 3.29, 26.56], [-1.56, 3.59, 26.56], [0.14, 5.96, 26.56], [-0.02, 4.28, 26.62], [2.62, 4.44, 26.66], [6.07, 1.91, 26.66], [2.15, 0.18, 26.66], [5.8, 0.9, 25.34], [1.41, 0.92, 25.33], [3.63, 4.72, 25.33], [-0.03, 0.08, 24.85], [4.4, 0.18, 25.1], [1.48, 2.5, 25.09], [4.97, 3.88, 25.1]], "relaxed_positions_A": [[0.0, 0.0, 7.11], [1.82, 1.05, 8.53], [0.0, 2.1, 9.95], [1.82, 1.05, 13.18], [0.0, 2.1, 14.6], [0.0, 0.0, 16.02], [0.01, 2.11, 19.25], [-0.0, 0.0, 20.66], [1.84, 1.03, 22.08], [-1.82, 3.15, 7.11], [0.0, 4.21, 8.53], [-1.82, 5.26, 9.95], [0.0, 4.21, 13.18], [-1.82, 5.26, 14.6], [-1.82, 3.15, 16.02], [-1.82, 5.26, 19.25], [-1.81, 3.17, 20.67], [-0.0, 4.21, 22.11], [3.64, 0.0, 7.11], [5.46, 1.05, 8.53], [3.64, 2.1, 9.95], [5.46, 1.05, 13.18], [3.64, 2.1, 14.6], [3.64, 0.0, 16.02], [3.64, 2.11, 19.27], [3.64, -0.01, 20.68], [5.48, 1.08, 22.07], [1.82, 3.15, 7.11], [3.64, 4.21, 8.53], [1.82, 5.26, 9.95], [3.64, 4.21, 13.18], [1.82, 5.26, 14.6], [1.82, 3.15, 16.02], [1.82, 5.26, 19.25], [1.8, 3.16, 20.68], [3.61, 4.21, 22.08], [5.81, 0.89, 42.78], [1.4, 0.92, 42.78], [3.63, 4.73, 42.78], [-0.03, 0.07, 43.3], [4.41, 0.16, 43.04], [1.47, 2.49, 43.04], [4.96, 3.88, 43.04], [1.34, 3.29, 41.57], [-1.56, 3.59, 41.57], [0.14, 5.95, 41.57], [-0.03, 4.28, 41.5], [2.62, 4.44, 41.47], [6.07, 1.91, 41.47], [2.15, 0.18, 41.47], [5.91, 1.09, 39.96], [1.52, 0.73, 39.96], [3.41, 4.71, 39.96], [-0.03, 0.07, 39.94], [4.5, 0.16, 40.03], [1.42, 2.42, 40.03], [4.92, 3.96, 40.04], [1.3, 3.25, 38.53], [-1.59, 3.65, 38.53], [0.21, 5.95, 38.53], [-0.03, 4.28, 38.53], [2.64, 4.27, 38.51], [5.91, 1.97, 38.51], [2.29, 0.29, 38.51], [5.94, 1.11, 37.04], [1.53, 0.7, 37.04], [3.38, 4.72, 37.04], [-0.03, 0.07, 37.04], [4.58, 0.11, 37.04], [1.34, 2.38, 37.04], [4.93, 4.05, 37.04], [1.3, 3.24, 35.55], [-1.59, 3.66, 35.55], [0.21, 5.94, 35.55], [-0.03, 4.28, 35.55], [2.65, 4.25, 35.55], [5.89, 1.98, 35.55], [2.3, 0.31, 35.55], [5.94, 1.11, 34.07], [1.53, 0.7, 34.07], [3.38, 4.72, 34.07], [-0.03, 0.07, 34.07], [4.58, 0.11, 34.07], [1.34, 2.38, 34.07], [4.93, 4.05, 34.07], [1.3, 3.24, 32.58], [-1.59, 3.66, 32.58], [0.21, 5.94, 32.58], [-0.03, 4.28, 32.58], [2.65, 4.25, 32.58], [5.89, 1.98, 32.58], [2.3, 0.31, 32.58], [5.94, 1.11, 31.1], [1.53, 0.7, 31.1], [3.38, 4.72, 31.1], [-0.03, 0.07, 31.1], [4.58, 0.11, 31.1], [1.34, 2.38, 31.1], [4.93, 4.05, 31.1], [1.3, 3.25, 29.6], [-1.59, 3.65, 29.6], [0.2, 5.95, 29.6], [-0.03, 4.28, 29.6], [2.65, 4.27, 29.62], [5.91, 1.97, 29.62], [2.29, 0.29, 29.62], [5.92, 1.08, 28.16], [1.52, 0.73, 28.16], [3.41, 4.72, 28.16], [-0.03, 0.07, 28.18], [4.51, 0.15, 28.1], [1.41, 2.42, 28.1], [4.93, 3.97, 28.1], [1.34, 3.29, 26.57], [-1.56, 3.59, 26.57], [0.14, 5.96, 26.57], [-0.03, 4.28, 26.61], [2.63, 4.42, 26.66], [6.05, 1.91, 26.66], [2.17, 0.2, 26.66], [5.82, 0.91, 25.33], [1.41, 0.9, 25.32], [3.62, 4.72, 25.33], [-0.03, 0.07, 24.84], [4.42, 0.16, 25.09], [1.47, 2.49, 25.09], [4.96, 3.89, 25.09]], "largest_force_eV_per_A": 0.027}, "run_times": ["structure search with the learned potential PET-MAD and D3 (127 atoms): 474 s on 16 vCPUs (AMD EPYC).", "r²SCAN+rVV10 potentials and edges of a bulk crystal in our DFT code, 2 runs (6 to 14 atoms): 7 to 11 s each on 16 vCPUs (AMD EPYC, Intel Xeon).", "HSE06 band edges of a bulk crystal in our DFT code, 2 runs (6 to 14 atoms): 12 to 20 s each on 16 vCPUs (AMD EPYC, Intel Xeon).", "r²SCAN+rVV10 relaxation of a slab in our DFT code, 3 runs (36 to 127 atoms): 32 to 570 s each on 16 vCPUs (AMD EPYC, Intel Xeon).", "r²SCAN+rVV10 single point of a slab in our DFT code, 3 runs (36 to 127 atoms): 17 to 187 s each on 16 vCPUs (AMD EPYC)."]}